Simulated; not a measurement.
{"formula": "Y2InSbO7", "space_group": "Imma", "property": "orbital make-up of the electronic states", "method": {"name": "r²SCAN, with Löwdin's projections of the states", "program": "our DFT code", "known_error": "In our tests on 61 crystals, our DFT code and VASP agreed within 0.05 eV on a centre and 1 point on a share nine times in ten, but another choice of orbitals often changes a share by 10 to 60% of itself, and typically moves a centre by 0.1 eV, or by 0.3 for an early metal's d and 0.7 for a metal's p."}, "notes": ["Our DFT code projects the states on free atoms' orbitals, made orthogonal by Löwdin's method, and our own script averages over energy, so counts and shares are approximate.", "A shell's centre is the mean energy of the middle 80% of its filled states, over all its element's atoms, and its marks are the means around their 10% and 90% points. Its count includes its share of the bonds, so a formally empty shell has one too.", "What a shell has below the lowest energy that is counted, as in the 2s bands of N, O and F, is left out, so its count can be short.", "Energies are from the valence-band top, and states are counted down to −12 eV, or −17 for In 5s and Sb 5s. A shell may have gaps between its marks, so its centre is a mean and needn't be a level. Weight in a distant band can pull a mark far out, and the centre too.", "The shares of the highest filled and the lowest empty state are means over any states that are degenerate with them. Those within 0.3 eV can differ, since a flatter band nearby can outweigh that state.", "The d shell of Y is wide enough to take in part of the neighbours' states, so its weight in the filled states can be too high.", "These states are calculated without spin–orbit coupling, which would split In 5p and Sb 5p.", "The remaining notes are on the crystal's structure and ground state.", "The gap in r²SCAN is typically 20 to 30% too narrow, by our tests."], "caution": "Some of these results are doubtful; see the notes after them.", "structure": {"cell": {"a": 7.28, "b": 7.468, "c": 10.408}, "sites": [["Y", "4a", 0, 0, 0], ["Y", "4c", 0.25, 0.25, 0.25], ["In", "4d", 0.25, 0.25, 0.75], ["Sb", "4b", 0, 0, 0.5], ["O", "4e", 0, 0.25, 0.1298], ["O", "4e", 0, 0.25, 0.4342], ["O", "4e", 0, 0.25, 0.8564], ["O", "16j", 0.2011, 0.0229, 0.6252]], "relaxed_in": "r²SCAN", "starting_structure": "a guess, made by putting other elements into another crystal's structure, and relaxing or resizing it with learned potentials"}, "values": {"filled_shells": {"Y 4d": {"electrons_per_atom": 1.1, "centre_eV": -2.85, "lower_mark_eV": -4.7, "upper_mark_eV": -1.4}, "In 5s": {"electrons_per_atom": 0.5, "centre_eV": -4.86, "lower_mark_eV": -6.6, "upper_mark_eV": -2.6}, "In 5p": {"electrons_per_atom": 0.7, "centre_eV": -3.31, "lower_mark_eV": -5.2, "upper_mark_eV": -1.5}, "Sb 5s": {"electrons_per_atom": 0.7, "centre_eV": -8.2, "lower_mark_eV": -9.2, "upper_mark_eV": -5.4}, "Sb 5p": {"electrons_per_atom": 1.1, "centre_eV": -4.94, "lower_mark_eV": -6.7, "upper_mark_eV": -2.9}, "O 2p": {"electrons_per_atom": 5.0, "centre_eV": -2.51, "lower_mark_eV": -5.1, "upper_mark_eV": -0.9}}, "shares_within_0.3_eV_of_the_valence_band_top_percent": {"O 2p": 93, "Y 4d": 1, "the rest": 5}, "shares_within_0.3_eV_of_the_conduction_band_bottom_percent": {"O 2p": 22, "Sb 5s": 21, "In 5s": 12, "Y 4d": 2, "the rest": 42}, "shares_of_the_highest_filled_state_percent": {"O 2p": 95, "Y 4d": 1, "the rest": 4}, "shares_of_the_lowest_empty_state_percent": {"Sb 5s": 20, "O 2p": 18, "In 5s": 13, "Y 4d": 2, "the rest": 46}}, "ground_state": {"method": "r²SCAN", "program": "our DFT code", "energy_above_hull_meV_per_atom": 0, "magnetic_order": "none"}, "notes_on_the_results": {"notes": ["The rest of the states lies in shells that aren't named, such as most elements' outer s, or in no orbital, as between the atoms. At the conduction-band bottom it is so large that the named shells are a poor description. Most metals' empty p shells aren't projected on, so their neighbours' counts and shares take in part of that weight."]}, "run_times": {"this_property": ["Our DFT code, r²SCAN single point with density of states (22 atoms, 5×5×5 k-mesh, 10×10×10 k-mesh for the density of states): 35 s on 16 vCPUs (AMD EPYC)."]}}